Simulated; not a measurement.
{"subject": "Diffusion of the Ni vacancy along the Σ9 (221)[1-10] symmetric tilt boundary of NiAl (CsCl type)", "series": ["Vacancies, alone or with a guest, diffusing along the Σ9 (221)[1-10] symmetric tilt boundary of NiAl (CsCl type), in which the moving element changes", "Diffusion of the Ni vacancy along grain boundaries of NiAl (CsCl type), in which the boundary changes"], "method": "Plane-wave PAW r²SCAN, at a cutoff of 480 eV, with no spin–orbit coupling, zero-point energy, tunnelling or entropy. The periodic cell has 168 sites and one defect, 8.6 Å from its images. Its size is fixed, as are the atoms at its second boundary, 13.9 Å away. The perfect crystal's cell has 128 sites, and meshes that are about as dense. A learned potential proposed the defect's forms and the hops between them, some of several atoms at once, within about 4.5 Å of the boundary. An optimiser of ours then relaxed on r²SCAN's forces the forms that might be lowest, and the forms and saddles of the lowest routes, aiming at 0.03 eV/Å, on 5 k-points and with a Gaussian smearing of 0.25 eV. Those runs had no spin. Hops in which atoms pass from site to site in a ring round the cell, or that take an antisite about half its width from the rest of the defect, were left out. Each relaxed hop was traced from end to end, in steps that move no atom by more than about 1 Å, so a short one may have no points but its ends and its top. No frequencies were calculated. Each energy is a single point on 30 k-points, with a search for lower electronic states, extrapolated from a smearing of 0.15 eV. There the program solves a few k-points and interpolates to the rest, and the search's trials take a coarser mesh. The other methods are such single points on r²SCAN's deciding structures, on 30 k-points, scaled to their own volume of NiAl: PBEsol (360 eV, lengths × 0.9993) and RPBE (360 eV, lengths × 1.0186). Lengths, charges and moments are r²SCAN's. A route is a chain of hops that carries the defect on without end, at least partly along the named direction, and its migration barrier is its highest point over that defect's lowest form. Either element could hop into the vacancy, making antisites near it (up to three in the search's starts), so the defect is any such group that lacks one Ni atom, and it travels whole. Routes that need a second vacancy are left out. The clean boundary has the crystal's composition, and a strongly bound defect may mean that a real one doesn't. Each migration barrier counts from the lowest state in its own cell, so where the boundary binds the mover it can have a higher one than the crystal and still carry more.", "known_errors": "In random cases without a gap, a second search, twice as hard and on another potential, changed the easiest direction's value by 0.03 eV on average (2% of the mean value), and by over 0.1 eV in 4 of 32, and the other direction's by 0.02 eV on average (1% of the mean value), and by over 0.1 eV in 3 of 32. In tests, mostly of metals' grain boundaries, a new search in a cell of about twice the area changed the easiest direction's value by 0.15 eV on average (8% of the mean value), and by over 0.1 eV in 7 of 12, and the other direction's by 0.13 eV on average (6% of the mean value), and by over 0.1 eV in 3 of 11. One ordered boundary or interface at 0 K isn't a real one, which is more disordered and has many routes. ", "lab_check": "Too few measurements could be compared to pass or fail our migration barriers in conducting compounds. The mean error of r²SCAN was 1.56 eV for 3 loosely measured activation energies of guests in films of TiN (205% of their size, with all of ours too high). Such measurements disagree widely, and a film may have open gaps between its grains.", "clean_boundary": {"method": "r²SCAN", "crystal": "CsCl type", "sigma": 9, "disorientation_deg": 38.94, "energy_J_m2": 1.198, "excess_volume_A": 0.5, "roomiest_hole_radius_A": 2.11, "roomiest_hole_radius_in_the_bulk_A": 1.6, "repeat_in_coincidence_cells": 1, "found_by": "A search of 5,180 trials on interatomic potentials, ranked by the learned PET-MAD, varied the grains' slide, the boundary's number of atoms and its repeat, at the crystal's composition. r²SCAN relaxed the lowest candidates, and this is the lowest of those that ended soundly, or the simplest that ties with it. Another form lies within 3% of its energy."}, "in_the_perfect_crystal": [{"defect": "the Ni vacancy", "searched": {"PET-MAD": {"starts": 131, "forms": 58, "paths": 58}, "r²SCAN": {"forms": 8, "paths": 1, "further_tops_looked_at": 1}}, "forms": [{"form": "A", "emptiest_Ni_site_before_it_was_emptied": {"neighbours_A": {"Al": [2.48, 2.48, 2.48, 2.48, 2.48, 2.48, 2.48, 2.48], "Ni": [2.86, 2.86, 2.86, 2.86, 2.86, 2.86]}, "next_atom_beyond_those_A": 4.05, "Voronoi_volume_A3": 11.7}, "nearest_atom_to_that_site_now_A": 2.42, "over_the_lowest_form_eV": {"r²SCAN": 0.0}}, {"form": "B", "antisites": ["Al on Ni, 5.0 Å from the empty site", "Ni on Al, 2.5 Å from the empty site"], "element_of_the_empty_site": "Ni", "emptiest_Ni_site_before_it_was_emptied": {"neighbours_A": {"Al": [2.48, 2.48, 2.48, 2.48, 2.48, 2.48, 2.48, 2.48], "Ni": [2.86, 2.86, 2.86, 2.86, 2.86, 2.86]}, "next_atom_beyond_those_A": 4.05, "Voronoi_volume_A3": 11.7}, "nearest_atom_to_that_site_now_A": 2.22, "over_the_lowest_form_eV": {"r²SCAN": 2.16}}, {"form": "C", "antisites": ["Al on Ni, 4.0 Å from the empty site", "Ni on Al, 2.5 Å from the empty site"], "element_of_the_empty_site": "Ni", "emptiest_Ni_site_before_it_was_emptied": {"neighbours_A": {"Al": [2.48, 2.48, 2.48, 2.48, 2.48, 2.48, 2.48, 2.48], "Ni": [2.86, 2.86, 2.86, 2.86, 2.86, 2.86]}, "next_atom_beyond_those_A": 4.05, "Voronoi_volume_A3": 11.7}, "nearest_atom_to_that_site_now_A": 2.24, "over_the_lowest_form_eV": {"r²SCAN": 2.18}}, {"form": "D", "antisites": ["Al on Ni, 5.0 Å from the empty site", "Ni on Al, 4.7 Å from the empty site"], "element_of_the_empty_site": "Ni", "emptiest_Ni_site_before_it_was_emptied": {"neighbours_A": {"Al": [2.48, 2.48, 2.48, 2.48, 2.48, 2.48, 2.48, 2.48], "Ni": [2.86, 2.86, 2.86, 2.86, 2.86, 2.86]}, "next_atom_beyond_those_A": 4.05, "Voronoi_volume_A3": 11.7}, "nearest_atom_to_that_site_now_A": 2.21, "over_the_lowest_form_eV": {"r²SCAN": 2.27}}, {"form": "E", "antisites": ["Al on Ni, 4.0 Å from the empty site", "Ni on Al, 4.7 Å from the empty site"], "element_of_the_empty_site": "Ni", "emptiest_Ni_site_before_it_was_emptied": {"neighbours_A": {"Al": [2.48, 2.48, 2.48, 2.48, 2.48, 2.48, 2.48, 2.48], "Ni": [2.86, 2.86, 2.86, 2.86, 2.86, 2.86]}, "next_atom_beyond_those_A": 4.05, "Voronoi_volume_A3": 11.7}, "nearest_atom_to_that_site_now_A": 2.35, "over_the_lowest_form_eV": {"r²SCAN": 2.28}}, {"form": "F", "antisites": ["Al on Ni, 2.9 Å from the empty site", "Ni on Al, 2.5 Å from the empty site"], "element_of_the_empty_site": "Ni", "emptiest_Ni_site_before_it_was_emptied": {"neighbours_A": {"Al": [2.48, 2.48, 2.48, 2.48, 2.48, 2.48, 2.48, 2.48], "Ni": [2.86, 2.86, 2.86, 2.86, 2.86, 2.86]}, "next_atom_beyond_those_A": 4.05, "Voronoi_volume_A3": 11.7}, "nearest_atom_to_that_site_now_A": 2.31, "over_the_lowest_form_eV": {"r²SCAN": 2.4}}, {"form": "G", "antisites": ["Al on Ni, 2.9 Å from the empty site", "Ni on Al, 4.7 Å from the empty site"], "element_of_the_empty_site": "Ni", "emptiest_Ni_site_before_it_was_emptied": {"neighbours_A": {"Al": [2.48, 2.48, 2.48, 2.48, 2.48, 2.48, 2.48, 2.48], "Ni": [2.86, 2.86, 2.86, 2.86, 2.86, 2.86]}, "next_atom_beyond_those_A": 4.05, "Voronoi_volume_A3": 11.7}, "nearest_atom_to_that_site_now_A": 2.43, "over_the_lowest_form_eV": {"r²SCAN": 2.49}}, {"form": "H", "antisites": ["Al on Ni, 5.0 Å from the empty site", "Ni on Al, 2.5 Å from the empty site"], "element_of_the_empty_site": "Ni", "emptiest_Ni_site_before_it_was_emptied": {"neighbours_A": {"Al": [2.48, 2.48, 2.48, 2.48, 2.48, 2.48, 2.48, 2.48], "Ni": [2.86, 2.86, 2.86, 2.86, 2.86, 2.86]}, "next_atom_beyond_those_A": 4.05, "Voronoi_volume_A3": 11.7}, "nearest_atom_to_that_site_now_A": 2.07, "over_the_lowest_form_eV": {"r²SCAN": 2.59}}], "main_hops": [{"hop": 1, "between_forms": ["A", "A"], "atoms_that_move_A": [["Ni", 2.95]], "Ni_at_the_top": {"neighbours_A": {"Al": [2.23, 2.25, 2.25, 2.27]}, "next_atom_beyond_those_A": 3.16, "Voronoi_volume_A3": 15.3}, "top_over_its_two_ends_eV": {"r²SCAN": [2.79, 2.79]}, "top_over_the_lowest_form_eV": {"r²SCAN": 2.79}}], "lowest_route_in_any_direction": {"hops_in_a_repeat": 1, "repeat_A": 2.86, "highest_hop": 1, "migration_barrier_eV": {"r²SCAN": 2.79, "PBEsol": 2.64, "RPBE": 2.38}}}], "at_the_boundary": [{"defect": "the Ni vacancy", "searched": {"PET-MAD": {"starts": 795, "forms": 262, "paths": 250}, "r²SCAN": {"forms": 11, "paths": 7, "further_tops_looked_at": 1}}, "forms": [{"form": "A", "emptiest_Ni_site_before_it_was_emptied": {"height_A": 3.7, "neighbours_A": {"Ni": [2.4, 2.78, 2.78, 2.89, 2.9, 3.09, 3.09], "Al": [2.41, 2.43, 2.46, 2.46, 2.5, 2.5, 2.52]}, "next_atom_beyond_those_A": 3.97, "Voronoi_volume_A3": 11.6}, "nearest_atom_to_that_site_now_A": 2.19, "over_the_lowest_form_eV": {"r²SCAN": 0.0}}, {"form": "B", "emptiest_Ni_site_before_it_was_emptied": {"height_A": 3.66, "neighbours_A": {"Al": [2.37, 2.43, 2.49, 2.49, 2.49, 2.5, 2.5], "Ni": [2.43]}, "next_atom_beyond_those_A": 2.76, "Voronoi_volume_A3": 11.7}, "nearest_atom_to_that_site_now_A": 2.16, "over_the_lowest_form_eV": {"r²SCAN": 0.09}}, {"form": "C", "emptiest_Ni_site_before_it_was_emptied": {"height_A": 1.39, "neighbours_A": {"Al": [2.37, 2.37, 2.39, 2.62, 2.64, 2.64, 2.83], "Ni": [2.4, 2.48, 2.59, 2.59, 2.79]}, "next_atom_beyond_those_A": 3.91, "Voronoi_volume_A3": 11.5}, "nearest_atom_to_that_site_now_A": 2.2, "over_the_lowest_form_eV": {"r²SCAN": 0.34}}, {"form": "D", "emptiest_Ni_site_before_it_was_emptied": {"height_A": 2.77, "neighbours_A": {"Al": [2.38, 2.42, 2.47, 2.47, 2.51, 2.51, 2.51], "Ni": [2.48, 2.69, 2.76, 2.76, 2.89]}, "next_atom_beyond_those_A": 3.63, "Voronoi_volume_A3": 11.8}, "nearest_atom_to_that_site_now_A": 2.26, "over_the_lowest_form_eV": {"r²SCAN": 0.51}}, {"form": "E", "emptiest_Ni_site_before_it_was_emptied": {"height_A": 1.56, "neighbours_A": {"Al": [2.39, 2.39, 2.43, 2.46, 2.55, 2.62, 2.76, 2.76], "Ni": [2.59, 2.59, 2.69, 3.09, 3.09]}, "next_atom_beyond_those_A": 4.03, "Voronoi_volume_A3": 12.2}, "nearest_atom_to_that_site_now_A": 2.27, "over_the_lowest_form_eV": {"r²SCAN": 0.58}}, {"form": "F", "emptiest_Ni_site_before_it_was_emptied": {"height_A": 2.74, "neighbours_A": {"Al": [2.4, 2.41, 2.43, 2.49, 2.49, 2.5, 2.5], "Ni": [2.55, 2.7, 2.77, 2.77, 2.77]}, "next_atom_beyond_those_A": 3.9, "Voronoi_volume_A3": 11.7}, "nearest_atom_to_that_site_now_A": 2.24, "over_the_lowest_form_eV": {"r²SCAN": 0.66}}, {"form": "G", "emptiest_Ni_site_before_it_was_emptied": {"height_A": 3.66, "neighbours_A": {"Al": [2.37, 2.43, 2.49, 2.49, 2.49, 2.5, 2.5], "Ni": [2.43]}, "next_atom_beyond_those_A": 2.76, "Voronoi_volume_A3": 11.7}, "nearest_atom_to_that_site_now_A": 2.19, "host_atoms_well_off_their_sites": 1, "over_the_lowest_form_eV": {"r²SCAN": 0.75}}, {"form": "H", "emptiest_Ni_site_before_it_was_emptied": {"height_A": 1.28, "neighbours_A": {"Al": [2.34, 2.39, 2.56, 2.56, 2.58, 2.58, 2.79], "Ni": [2.43, 2.55, 2.62, 2.62]}, "next_atom_beyond_those_A": 3.68, "Voronoi_volume_A3": 12.0}, "nearest_atom_to_that_site_now_A": 2.2, "over_the_lowest_form_eV": {"r²SCAN": 0.81}}, {"form": "I", "emptiest_Ni_site_before_it_was_emptied": {"height_A": 2.77, "neighbours_A": {"Al": [2.38, 2.42, 2.47, 2.47, 2.51, 2.51, 2.51], "Ni": [2.48, 2.69, 2.76, 2.76, 2.89]}, "next_atom_beyond_those_A": 3.63, "Voronoi_volume_A3": 11.8}, "nearest_atom_to_that_site_now_A": 2.28, "host_atoms_well_off_their_sites": 2, "over_the_lowest_form_eV": {"r²SCAN": 1.35}}, {"form": "J", "antisites": ["Al on Ni, 2.4 Å from the empty site"], "atoms_between_sites": ["Al", "Ni"], "element_of_the_empty_site": "Al", "emptiest_Al_site_before_it_was_emptied": {"height_A": 4.08, "neighbours_A": {"Ni": [2.38, 2.44, 2.46, 2.46, 2.48, 2.52, 2.52, 2.55], "Al": [2.84, 2.84, 2.84, 2.88, 2.88, 2.91]}, "next_atom_beyond_those_A": 3.93, "Voronoi_volume_A3": 11.7}, "nearest_atom_to_that_site_now_A": 1.96, "host_atoms_well_off_their_sites": 2, "over_the_lowest_form_eV": {"r²SCAN": 1.62}}, {"form": "K", "antisites": ["Al on Ni, 4.0 Å from the empty site"], "atoms_between_sites": ["Ni"], "element_of_the_empty_site": "Ni", "emptiest_Ni_site_before_it_was_emptied": {"height_A": 3.7, "neighbours_A": {"Ni": [2.4, 2.78, 2.78, 2.89, 2.9, 3.09, 3.09], "Al": [2.41, 2.43, 2.46, 2.46, 2.5, 2.5, 2.52]}, "next_atom_beyond_those_A": 3.97, "Voronoi_volume_A3": 11.6}, "nearest_atom_to_that_site_now_A": 2.2, "over_the_lowest_form_eV": {"r²SCAN": 1.68}}], "main_hops": [{"hop": 1, "between_forms": ["A", "I"], "atoms_that_move_A": [["Ni", 2.37], ["Al", 1.16]], "Ni_at_the_top": {"height_A": 1.96, "neighbours_A": {"Al": [2.27, 2.32, 2.33, 2.55, 2.83], "Ni": [2.54, 2.55, 2.69, 2.73]}, "next_atom_beyond_those_A": 3.03, "Voronoi_volume_A3": 13.3, "Bader_charge_e": -1.34}, "top_over_its_two_ends_eV": {"r²SCAN": [1.69, 0.34]}, "top_over_the_lowest_form_eV": {"r²SCAN": 1.69}}, {"hop": 2, "between_forms": ["K", "J"], "atoms_that_move_A": [["Al", 1.77]], "Al_at_the_top": {"height_A": 3.82, "neighbours_A": {"Ni": [2.4, 2.41, 2.45, 2.62, 2.65, 2.71, 2.76], "Al": [2.6, 2.62, 2.66]}, "next_atom_beyond_those_A": 3.25, "Voronoi_volume_A3": 13.5}, "top_over_its_two_ends_eV": {"r²SCAN": [0.04, 0.09]}, "top_over_the_lowest_form_eV": {"r²SCAN": 1.71}}, {"hop": 3, "between_forms": ["C", "E"], "atoms_that_move_A": [["Ni", 2.49]], "Ni_at_the_top": {"height_A": 1.64, "neighbours_A": {"Al": [2.28, 2.32, 2.36, 2.38], "Ni": [2.33]}, "next_atom_beyond_those_A": 2.8, "Voronoi_volume_A3": 14.2}, "top_over_its_two_ends_eV": {"r²SCAN": [1.43, 1.2]}, "top_over_the_lowest_form_eV": {"r²SCAN": 1.78}}, {"hop": 4, "between_forms": ["I", "J"], "atoms_that_move_A": [["Al", 1.94]], "Al_at_the_top": {"height_A": 3.41, "neighbours_A": {"Ni": [2.35, 2.39, 2.41, 2.59, 2.66, 2.7], "Al": [2.57, 2.57, 2.6]}, "next_atom_beyond_those_A": 3.18, "Voronoi_volume_A3": 13.6}, "top_over_its_two_ends_eV": {"r²SCAN": [0.45, 0.18]}, "top_over_the_lowest_form_eV": {"r²SCAN": 1.79}}, {"hop": 5, "between_forms": ["K", "D"], "atoms_that_move_A": [["Ni", 3.24], ["Al", 2.42]], "Ni_at_the_top": {"height_A": 2.81, "neighbours_A": {"Ni": [2.35, 2.45, 2.46, 2.47], "Al": [2.39, 2.43, 2.43]}, "next_atom_beyond_those_A": 2.88, "Voronoi_volume_A3": 13.2, "Bader_charge_e": -1.17}, "top_over_its_two_ends_eV": {"r²SCAN": [0.36, 1.52]}, "top_over_the_lowest_form_eV": {"r²SCAN": 2.03}}], "lowest_route_along_[1-10]": {"hops_in_a_repeat": 2, "repeat_A": {"[1-10]": 4.05, "[11-4]": 0.0}, "highest_hop": 3, "migration_barrier_eV": {"r²SCAN": 1.78, "PBEsol": 1.71, "RPBE": 1.54}}, "lowest_route_along_[11-4]": {"hops_in_a_repeat": 6, "repeat_A": {"[1-10]": 2.02, "[11-4]": 6.08}, "highest_hop": 5, "migration_barrier_eV": {"r²SCAN": 2.03, "PBEsol": 1.95, "RPBE": 1.78}}}], "result": {"in the perfect crystal": {"migration_barrier_eV": {"r²SCAN": 2.79, "PBEsol": 2.64, "RPBE": 2.38}}, "along [1-10]": {"migration_barrier_eV": {"r²SCAN": 1.78, "PBEsol": 1.71, "RPBE": 1.54}}, "along [11-4]": {"migration_barrier_eV": {"r²SCAN": 2.03, "PBEsol": 1.95, "RPBE": 1.78}}, "segregation_energy_eV_negative_if_bound": {"r²SCAN": -0.11, "PBEsol": -0.12, "RPBE": -0.13}, "easiest_top_over_the_lowest_state_in_the_perfect_crystal_eV": {"r²SCAN": 1.66, "PBEsol": 1.59, "RPBE": 1.41}, "easiest_direction_less_the_perfect_crystal_eV": {"r²SCAN": -1.02, "PBEsol": -0.93, "RPBE": -0.84}, "agreement": "The methods agree on the sign. In r²SCAN, PBEsol and RPBE the migration barrier is lower along the boundary. They span 0.18 eV, or 18% of the largest.", "with_the_segregation_energy_counted": {"about": "That difference plus the segregation energy is the change in the activation energy of the flux that this defect carries, while it's dilute and in equilibrium with the perfect crystal. A strongly bound one soon fills its sites, and then gains less. Another defect may carry more.", "easiest_direction_less_the_perfect_crystal_eV": {"r²SCAN": -1.13, "PBEsol": -1.05, "RPBE": -0.97}, "agreement": "The methods agree on the sign. In r²SCAN, PBEsol and RPBE that flux has a lower activation energy along the boundary. They span 0.16 eV, or 14% of the largest."}, "log10_rates": {"about": "The common logarithm of (kT/h) exp(−E/kT), per second, with that migration barrier as E. The prefactor is assumed, and entropies and correlation are left out, so it may be off by a few powers of ten. It's for a defect that is already there.", "at_100_C": {"easiest direction": {"r²SCAN": -11.2, "PBEsol": -10.2, "RPBE": -7.9, "spread": 3.3}, "perfect crystal": {"r²SCAN": -24.8, "PBEsol": -22.8, "RPBE": -19.3, "spread": 5.5}}, "at_400_C": {"easiest direction": {"r²SCAN": -0.2, "PBEsol": 0.3, "RPBE": 1.6, "spread": 1.8}, "perfect crystal": {"r²SCAN": -7.7, "PBEsol": -6.6, "RPBE": -4.7, "spread": 3.0}}}}, "structures": {"of": "the Ni vacancy, at the boundary, relaxed in r²SCAN", "cell_A": [[6.075, 6.075, 0.0], [-6.075, 6.075, 0.0], [0.0, 0.0, 27.7289]], "boundary_at_z_A": 13.86, "symbols": "Al Al Al Al Al Al Al Al Al Ni Ni Ni Ni Ni Ni Ni Ni Ni Ni Ni Ni Al Al Al Al Al Al Al Al Al Al Al Al Al Al Al Al Al Al Al Al Al Al Al Al Al Al Al Al Al Al Al Al Al Al Al Al Al Al Al Al Al Al Al Al Al Al Al Al Al Al Al Al Al Al Al Al Al Al Al Al Al Al Al Al Al Al Al Al Al Al Al Al Al Al Al Ni Ni Ni Ni Ni Ni Ni Ni Ni Ni Ni Ni Ni Ni Ni Ni Ni Ni Ni Ni Ni Ni Ni Ni Ni Ni Ni Ni Ni Ni Ni Ni Ni Ni Ni Ni Ni Ni Ni Ni Ni Ni Ni Ni Ni Ni Ni Ni Ni Ni Ni Ni Ni Ni Ni Ni Ni Ni Ni Ni Ni Ni Ni Ni Ni Ni Ni Ni Ni Ni Ni", "lowest_form_A": [[2.02, 10.37, 0.31], [-0.0, 8.34, 27.45], [2.02, 6.4, 27.49], [4.05, 4.29, 0.31], [2.02, 2.27, 27.45], [4.05, 0.33, 27.49], [6.08, 10.37, 0.31], [4.05, 8.34, 27.45], [6.08, 6.4, 27.49], [2.02, 8.18, 1.28], [-0.0, 6.52, 1.34], [-0.0, 10.44, 26.16], [2.02, 12.04, 26.34], [4.05, 2.11, 1.28], [2.02, 0.44, 1.34], [2.02, 4.37, 26.16], [4.05, 5.97, 26.34], [6.08, 8.18, 1.28], [4.05, 6.52, 1.34], [4.05, 10.44, 26.16], [6.08, 12.04, 26.34], [0.0, 11.67, 2.29], [-0.0, 8.81, 2.75], [-0.0, 6.26, 4.03], [2.02, 9.6, 5.05], [2.02, 6.89, 5.95], [-0.0, 10.27, 6.92], [-0.0, 7.57, 7.91], [2.03, 10.94, 8.8], [2.01, 8.18, 9.78], [-0.0, 11.65, 10.89], [-0.0, 8.8, 11.6], [2.03, 9.88, 13.57], [-0.0, 11.81, 13.62], [-0.0, 7.84, 14.13], [2.02, 6.57, 16.12], [2.03, 9.42, 16.6], [2.02, 11.97, 17.86], [-0.0, 8.63, 18.89], [-0.0, 11.35, 19.81], [2.02, 7.97, 20.77], [2.02, 10.66, 21.7], [-0.0, 7.29, 22.65], [-0.0, 10.02, 23.64], [2.02, 6.57, 24.74], [2.02, 9.35, 25.51], [2.02, 5.59, 2.29], [2.02, 2.74, 2.74], [2.02, 0.19, 4.01], [4.05, 3.53, 5.05], [4.05, 0.81, 5.95], [2.03, 4.18, 6.92], [2.01, 1.51, 7.85], [4.05, 4.86, 8.8], [4.07, 2.11, 9.78], [1.99, 5.59, 10.85], [2.02, 2.82, 11.65], [4.04, 3.8, 13.57], [1.97, 5.74, 13.58], [2.04, 1.78, 14.16], [4.05, 0.5, 16.12], [4.05, 3.34, 16.6], [4.05, 5.9, 17.86], [2.02, 2.56, 18.89], [2.02, 5.28, 19.81], [4.05, 1.89, 20.77], [4.05, 4.58, 21.7], [2.02, 1.22, 22.65], [2.02, 3.95, 23.64], [4.05, 0.49, 24.74], [4.05, 3.27, 25.51], [4.05, 11.66, 2.29], [4.05, 8.81, 2.74], [4.05, 6.27, 4.01], [6.08, 9.62, 5.06], [6.07, 6.9, 5.97], [4.04, 10.26, 6.92], [4.06, 7.59, 7.85], [6.07, 11.03, 8.88], [6.07, 8.2, 9.79], [4.08, 11.67, 10.85], [4.05, 8.89, 11.65], [6.07, 9.86, 13.59], [4.1, 11.82, 13.58], [4.03, 7.85, 14.16], [6.07, 6.57, 16.14], [6.07, 9.41, 16.61], [6.07, 11.97, 17.87], [4.05, 8.64, 18.89], [4.05, 11.35, 19.81], [6.07, 7.97, 20.77], [6.07, 10.66, 21.7], [4.05, 7.29, 22.65], [4.05, 10.02, 23.64], [6.07, 6.57, 24.74], [6.08, 9.35, 25.51], [2.02, 10.28, 2.74], [2.02, 7.67, 3.66], [-0.0, 10.91, 4.55], [-0.0, 8.24, 5.46], [2.03, 11.63, 6.42], [2.01, 8.89, 7.42], [2.06, 6.22, 8.32], [0.0, 9.65, 9.3], [2.01, 10.17, 11.09], [2.06, 7.78, 12.29], [-0.0, 6.27, 12.28], [-0.0, 10.03, 15.13], [2.02, 11.7, 15.2], [0.0, 7.94, 16.58], [-0.0, 10.56, 17.5], [2.02, 7.35, 18.38], [2.02, 9.99, 19.29], [-0.0, 6.62, 20.27], [-0.0, 9.32, 21.25], [-0.0, 12.02, 22.22], [2.02, 8.61, 23.16], [2.02, 11.38, 24.02], [-0.0, 8.04, 24.96], [4.05, 4.21, 2.74], [4.05, 1.6, 3.66], [2.02, 4.82, 4.54], [2.02, 2.18, 5.44], [4.04, 5.55, 6.42], [4.06, 2.82, 7.42], [4.02, 0.14, 8.32], [2.01, 3.57, 9.31], [2.05, 0.77, 10.17], [4.06, 4.1, 11.09], [4.01, 1.71, 12.29], [2.02, 0.08, 12.48], [2.01, 3.98, 15.13], [4.05, 5.62, 15.2], [2.02, 1.88, 16.59], [2.03, 4.5, 17.51], [4.05, 1.27, 18.38], [4.05, 3.92, 19.29], [2.02, 0.54, 20.27], [2.02, 3.25, 21.26], [2.02, 5.94, 22.22], [4.05, 2.53, 23.16], [4.05, 5.31, 24.02], [2.02, 1.96, 24.96], [6.07, 10.28, 2.75], [6.07, 7.68, 3.67], [4.05, 10.89, 4.54], [4.05, 8.25, 5.44], [6.08, 11.63, 6.48], [6.07, 8.94, 7.44], [6.07, 6.21, 8.38], [4.07, 9.65, 9.31], [4.03, 6.85, 10.17], [6.07, 10.15, 11.13], [6.07, 7.76, 12.29], [4.05, 6.15, 12.48], [4.06, 10.05, 15.13], [6.07, 11.7, 15.22], [4.05, 7.95, 16.59], [4.05, 10.57, 17.51], [6.07, 7.35, 18.39], [6.08, 9.99, 19.3], [4.05, 6.62, 20.27], [4.05, 9.32, 21.26], [4.05, 12.02, 22.22], [6.07, 8.61, 23.16], [6.07, 11.38, 24.02], [4.05, 8.04, 24.96]], "top_of_the_easiest_route_A": [[2.02, 10.37, 0.31], [0.0, 8.34, 27.45], [2.02, 6.4, 27.49], [4.05, 4.29, 0.31], [2.02, 2.27, 27.45], [4.05, 0.33, 27.49], [6.08, 10.37, 0.31], [4.05, 8.34, 27.45], [6.08, 6.4, 27.49], [2.02, 8.18, 1.28], [0.0, 6.52, 1.34], [0.0, 10.44, 26.16], [2.02, 12.04, 26.34], [4.05, 2.11, 1.28], [2.02, 0.44, 1.34], [2.02, 4.37, 26.16], [4.05, 5.97, 26.34], [6.08, 8.18, 1.28], [4.05, 6.52, 1.34], [4.05, 10.44, 26.16], [6.08, 12.04, 26.34], [-0.0, 11.67, 2.29], [-0.0, 8.82, 2.74], [-0.01, 6.28, 4.02], [2.01, 9.62, 5.07], [2.01, 6.91, 5.97], [-0.01, 10.3, 6.92], [-0.02, 7.6, 7.85], [2.0, 10.99, 8.81], [1.96, 8.18, 9.89], [-0.0, 11.74, 10.84], [-0.01, 9.13, 11.72], [2.04, 9.87, 13.57], [0.01, 11.82, 13.58], [-0.11, 7.84, 14.22], [2.05, 6.55, 16.14], [2.04, 9.4, 16.58], [2.05, 11.94, 17.86], [0.02, 8.62, 18.9], [0.02, 11.34, 19.81], [2.04, 7.96, 20.78], [2.04, 10.65, 21.7], [0.01, 7.28, 22.66], [0.01, 10.02, 23.64], [2.03, 6.56, 24.74], [2.03, 9.34, 25.51], [2.02, 5.6, 2.29], [2.02, 2.75, 2.74], [2.02, 0.2, 4.01], [4.05, 3.55, 5.04], [4.04, 0.83, 5.96], [2.02, 4.22, 6.93], [2.02, 1.55, 7.84], [4.05, 4.91, 8.79], [4.03, 2.19, 9.78], [2.09, 5.57, 10.8], [2.05, 2.84, 11.69], [4.05, 3.81, 13.59], [2.02, 5.66, 13.63], [2.13, 1.74, 14.2], [4.07, 0.46, 16.1], [4.08, 3.32, 16.6], [4.08, 5.88, 17.87], [2.05, 2.54, 18.9], [2.04, 5.26, 19.82], [4.06, 1.88, 20.77], [4.06, 4.57, 21.7], [2.03, 1.21, 22.65], [2.03, 3.94, 23.64], [4.05, 0.49, 24.74], [4.05, 3.27, 25.51], [4.05, 11.67, 2.29], [4.04, 8.82, 2.74], [4.04, 6.28, 4.01], [6.06, 9.62, 5.05], [6.07, 6.92, 5.96], [4.03, 10.28, 6.94], [4.03, 7.61, 7.84], [6.04, 10.95, 8.84], [6.06, 8.32, 9.82], [3.96, 11.69, 10.81], [4.0, 8.91, 11.74], [6.14, 9.76, 13.69], [4.25, 11.77, 13.5], [4.19, 7.83, 14.23], [6.11, 6.54, 16.14], [6.1, 9.38, 16.64], [6.1, 11.95, 17.88], [4.07, 8.62, 18.9], [4.07, 11.33, 19.81], [6.09, 7.96, 20.78], [6.09, 10.65, 21.7], [4.06, 7.28, 22.65], [4.06, 10.02, 23.64], [6.08, 6.56, 24.74], [6.08, 9.34, 25.51], [2.02, 10.29, 2.75], [2.01, 7.69, 3.68], [-0.01, 10.92, 4.54], [-0.01, 8.27, 5.45], [2.02, 11.66, 6.44], [1.99, 8.93, 7.45], [2.0, 6.25, 8.37], [-0.0, 9.65, 9.31], [-0.12, 6.85, 10.15], [2.02, 10.22, 11.1], [0.9, 7.06, 12.23], [0.02, 10.04, 15.12], [2.05, 11.68, 15.19], [0.02, 7.92, 16.61], [0.02, 10.54, 17.51], [2.05, 7.33, 18.39], [2.05, 9.97, 19.3], [0.01, 6.6, 20.28], [0.01, 9.31, 21.26], [0.01, 12.0, 22.22], [2.03, 8.6, 23.17], [2.03, 11.37, 24.02], [0.0, 8.03, 24.96], [4.04, 4.22, 2.74], [4.05, 1.61, 3.66], [2.02, 4.84, 4.54], [2.02, 2.2, 5.43], [4.04, 5.57, 6.4], [4.05, 2.88, 7.39], [4.03, 0.17, 8.37], [2.02, 3.57, 9.32], [1.98, 0.88, 10.16], [4.05, 4.16, 11.11], [4.18, 1.68, 12.27], [2.09, 0.14, 12.47], [2.06, 3.93, 15.16], [4.07, 5.62, 15.2], [2.06, 1.84, 16.61], [2.05, 4.48, 17.52], [4.07, 1.24, 18.38], [4.07, 3.9, 19.3], [2.04, 0.52, 20.27], [2.04, 3.23, 21.26], [2.03, 5.93, 22.23], [4.06, 2.52, 23.17], [4.06, 5.3, 24.02], [2.03, 1.96, 24.96], [6.07, 10.29, 2.75], [6.07, 7.69, 3.66], [4.04, 10.9, 4.55], [4.04, 8.26, 5.44], [6.06, 11.63, 6.44], [6.05, 8.95, 7.42], [6.06, 6.29, 8.35], [3.99, 9.62, 9.36], [4.08, 6.93, 10.13], [6.05, 10.36, 11.26], [6.08, 7.8, 12.28], [3.98, 6.29, 12.46], [4.07, 10.03, 15.09], [6.1, 11.65, 15.25], [4.07, 7.94, 16.61], [4.07, 10.55, 17.5], [6.1, 7.33, 18.39], [6.1, 9.98, 19.31], [4.07, 6.6, 20.27], [4.06, 9.31, 21.26], [4.06, 12.0, 22.22], [6.08, 8.6, 23.17], [6.08, 11.37, 24.02], [4.05, 8.03, 24.96]]}, "run_times": ["search for forms and paths on the learned potential PET-MAD (167 atoms): 4,855 s on 16 vCPUs (AMD EPYC).", "r²SCAN relaxations of forms, paths and saddles in the DFT code, 22 runs (127 to 167 atoms): 160 to 1,665 s each on 8 vCPUs (AMD EPYC, AMD EPYC 9755, Intel Xeon).", "search for forms and paths on the learned potential PET-MAD, 7 runs (127 to 167 atoms): 3 to 882 s each on 8 vCPUs (AMD EPYC, Intel Xeon).", "r²SCAN single point, with a search for lower electronic states, in the DFT code, 16 runs (167 atoms): 572 to 2,234 s each on 16 vCPUs (AMD EPYC, Intel Xeon).", "PBEsol stresses of the perfect crystal, for its lattice, in the DFT code (2 atoms): 5 s on 16 vCPUs (AMD EPYC).", "PBEsol single point, with a search for lower electronic states, in the DFT code, 3 runs (167 atoms): 305 to 340 s each on 16 vCPUs (AMD EPYC, Intel Xeon).", "RPBE stresses of the perfect crystal, for its lattice, in the DFT code (2 atoms): 7 s on 16 vCPUs (AMD EPYC).", "RPBE single point, with a search for lower electronic states, in the DFT code, 3 runs (167 atoms): 317 to 416 s each on 16 vCPUs (AMD EPYC, Intel Xeon).", "r²SCAN single point, with a search for lower electronic states, in the DFT code, 11 runs (127 to 168 atoms): 30 to 47 s each on one H200.", "PBEsol single point, with a search for lower electronic states, in the DFT code, 4 runs (127 to 168 atoms): 18 to 24 s each on one H200.", "RPBE single point, with a search for lower electronic states, in the DFT code, 3 runs (127 to 168 atoms): 18 to 26 s each on one H200.", "RPBE single point, with a search for lower electronic states, in the DFT code (128 atoms): 18 s on one H100."]}